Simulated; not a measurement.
{"series": "Pairs of B on a site of Si with a defect on a site of N in β-Si3N4, at the charge +2", "what_changes": "the partner", "about": "These values are gathered from the members' own records, and the series may have further members that aren't given here. A pair of members is compared in the methods that have both. The methods disagree on it if two put it in opposite orders, each by more than any stated margin, and it's otherwise too close to tell if one is within that margin. Signs are counted likewise. A percentage is null where the mean size is within the margin. Agreement between methods doesn't show that they're right.", "quantities": [{"quantity": "the relaxation volume with the Fermi level tied to the conduction band's edge, in Å³", "methods_and_checks": ["Plane-wave PAW DFT, from supercells' stresses, with each method on its own lattice. Against measurements, and as a share of their mean size, HSE06 missed the volumes of 12 dopants in Si, Ge, GaAs and diamond by 20% on average, the pressure shifts of 16 levels in Si, Ge, GaAs and InP by 19%, and the traceless dipoles of 6 defects in Si and diamond by 26%, with every clear sign right. Most of those levels' shifts are largely the band's own. No other host was checked, and so no oxide or nitride."], "members": [{"member": "Si on a site of N", "HSE06": 9.1, "DD-r²SCAN": 9.2, "r²SCAN": 9.5}, {"member": "a vacancy of N", "HSE06": 4.4, "DD-r²SCAN": 4.4, "r²SCAN": 4.5}], "agreement": {"margin": 0.7, "all methods": {"on_each_member's_sign": {"agree": 2, "disagree": 0}, "on_each_pair's_order": {"agree": 1, "disagree": 0}}, "DD-r²SCAN against HSE06": {"on_each_member's_sign": {"agree": 2, "disagree": 0}, "on_each_pair's_order": {"agree": 1, "disagree": 0}, "mean_difference": 0.05, "mean_absolute_difference_as_percent_of_the_mean_size": 0.7, "mean_absolute_difference_in_changes_between_members_as_percent_of_their_mean_size": 2.1}, "r²SCAN against HSE06": {"on_each_member's_sign": {"agree": 2, "disagree": 0}, "on_each_pair's_order": {"agree": 1, "disagree": 0}, "mean_difference": 0.25, "mean_absolute_difference_as_percent_of_the_mean_size": 3.7, "mean_absolute_difference_in_changes_between_members_as_percent_of_their_mean_size": 6.4}}}]}